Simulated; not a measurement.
{"formula": "LaY3V4O16", "space_group": "C222", "property": "orbital make-up of the electronic states", "method": {"name": "r²SCAN, with Löwdin's projections of the states", "program": "our DFT code", "known_error": "In our tests on 61 crystals, our DFT code and VASP agreed within 0.05 eV on a centre and 1 point on a share nine times in ten, but another choice of orbitals often changes a share by 10 to 60% of itself, and typically moves a centre by 0.1 eV, or by 0.3 for an early metal's d and 0.7 for a metal's p."}, "notes": ["Our DFT code projects the states on free atoms' orbitals, made orthogonal by Löwdin's method, and our own script averages over energy, so counts and shares are approximate.", "A shell's centre is the mean energy of the middle 80% of its filled states, over all its element's atoms, and its marks are the means around their 10% and 90% points. Its count includes its share of the bonds, so a formally empty shell has one too.", "What a shell has below the lowest energy that is counted, as in the 2s bands of N, O and F, is left out, so its count can be short.", "Energies are from the valence-band top, and states are counted down to −12 eV. A shell may have gaps between its marks, so its centre is a mean and needn't be a level. Weight in a distant band can pull a mark far out, and the centre too.", "The shares of the highest filled and the lowest empty state are means over any states that are degenerate with them. Those within 0.3 eV can differ, since a flatter band nearby can outweigh that state.", "The rest of the states lies in shells that aren't named, such as most elements' outer s, or in no orbital, as between the atoms. Most metals' empty p shells aren't projected on, so their neighbours' counts and shares take in part of that weight.", "The d shells of La and Y are wide enough to take in part of the neighbours' states, so their weight in the filled states can be too high.", "The f shell of La is empty in the free atom, so its count is mixed in from other states, and its weight in the filled states depends much on the projection.", "The remaining notes are on the crystal's structure and ground state.", "In our tests on thirteen oxides of pentavalent V, the gap in r²SCAN was from 13% narrower than the measured one to 30% wider, and more often wider."], "structure": {"cell": {"a": 6.353, "b": 10.169, "c": 10.232}, "sites": [["La", "2a", 0, 0, 0], ["Y", "2c", 0.5, 0, 0.5], ["Y", "4k", 0.25, 0.25, 0.2549], ["V", "2b", 0, 0.5, 0], ["V", "2d", 0, 0, 0.5], ["V", "4k", 0.25, 0.25, 0.7403], ["O", "8l", 0.0745, 0.1621, 0.831], ["O", "8l", 0.0768, 0.3428, 0.6518], ["O", "8l", 0.1656, 0.4064, 0.0931], ["O", "8l", 0.1719, 0.0914, 0.4089]], "relaxed_in": "r²SCAN", "starting_structure": "a guess, made by putting other elements into another crystal's structure, and relaxing or resizing it with learned potentials"}, "values": {"filled_shells": {"La 5d": {"electrons_per_atom": 1.1, "centre_eV": -2.5, "lower_mark_eV": -3.7, "upper_mark_eV": -1.0}, "La 4f": {"electrons_per_atom": 0.2, "centre_eV": -1.53, "lower_mark_eV": -3.0, "upper_mark_eV": -0.4}, "Y 4d": {"electrons_per_atom": 1.1, "centre_eV": -2.5, "lower_mark_eV": -3.7, "upper_mark_eV": -1.0}, "V 3d": {"electrons_per_atom": 2.9, "centre_eV": -2.95, "lower_mark_eV": -3.7, "upper_mark_eV": -1.9}, "O 2p": {"electrons_per_atom": 4.8, "centre_eV": -1.88, "lower_mark_eV": -3.5, "upper_mark_eV": -0.4}}, "shares_within_0.3_eV_of_the_valence_band_top_percent": {"O 2p": 98, "Y 4d": 1, "the rest": 1}, "shares_within_0.3_eV_of_the_conduction_band_bottom_percent": {"V 3d": 68, "Y 4d": 14, "O 2p": 12, "La 5d": 4, "the rest": 1}, "shares_of_the_highest_filled_state_percent": {"O 2p": 99, "the rest": 1}, "shares_of_the_lowest_empty_state_percent": {"V 3d": 70, "Y 4d": 17, "O 2p": 8, "La 5d": 5, "the rest": 1}}, "ground_state": {"method": "r²SCAN", "program": "our DFT code", "energy_above_hull_meV_per_atom": 9, "magnetic_order": "none"}, "run_times": {"this_property": ["Our DFT code, r²SCAN single point with density of states (24 atoms, 75 k-points, 726-point k-mesh for the density of states): 64 s on 16 vCPUs (AMD EPYC)."]}}